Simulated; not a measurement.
{"film": "amorphous InGaZnO₄", "defect": "one H in an oxygen vacancy", "series": "Single H atoms in oxygen vacancies in amorphous InGaZnO₄, from site to site", "method": "Plane-wave PAW DFT in our DFT code, at the one k-point (¼, ¼, ¼) and at the film's own fixed lattice. r²SCAN found the structures, with the middle of a smooth cutoff at 330 eV in the searches and then at 540 eV. HSE06, DD-PBE0 and HISS are single points at those structures, at 510 eV. DD-PBE0 has 1/ε∞ = 0.276 of exact exchange, by the film's calculated ε∞, and HISS is a double range-separated hybrid. An even number of electrons was relaxed without spin, and then tested for a lower magnetic state in r²SCAN, but in the hybrids only at saddles with a narrow gap. \"HSE06, relaxed\" is no single point, but has each structure converged again in HSE06. At each charge DFT relaxed starting structures about the site, and for a full shell that stayed there a learned potential proposed more. The lowest form at the site was taken, which needn't be the lowest in the cell. Where hops were searched, it then settled, step by step, into any lower minimum that it reaches with its electrons kept, either over less than 0.2 eV or, if that minimum is no hop away, by a way no higher than its lowest hop. Values are for the settled form unless they say otherwise. Only forms with the H on metal were searched, and a hydroxyl beside trapped electrons may lie lower. Further electrons count as the defect's if a metal within 4.2 Å of the H has a good share of them, so their trap may be a new bond beside it. Some starts at −1 moved metals or an O by 1 to 3 Å to make room for one, and how fast such a form arises is unknown. The learned potential followed up only the first round of those starts, and only where that gave a new or lower form. A hop moves an O or H by over 1.5 Å to another site, or changes what an H is bonded to. It keeps any trapped electrons at every minimum and saddle on its way, and in r²SCAN has a barrier back of at least 0.15 eV. Its barrier is r²SCAN's highest saddle over the start, with no zero-point energy or correction for images. Where it has several, those within 0.1 eV of that one were tested too, and some lower ones, as where its prefactor is large. Its rate adds the waiting time over any of them that lengthens the wait by a quarter or more in some method. An untested one may still be the slowest. A rate is along that one way, and counts no time in any minimum but the start. A hop's end may fall further. A single hop may be undone, so these aren't the activation energies of diffusion. Climbing-image nudged elastic bands (NEBs) ran towards the likeliest neighbouring minima. A saddle was sought at each hump, and any that converged was relaxed down both sides, until saddles, or NEBs with no hump, joined the two ends, or a few rounds had run. The lowest hops found are given, with each sort of end in turn. Rates are from harmonic transition-state theory with quantum modes and no thermal expansion, times Skodje and Truhlar's tunnelling factor for a parabolic barrier. A prefactor is one saddle's rate divided by exp(−barrier/kT), so it includes the zero-point energy, which the barrier leaves out. Every method's rate has r²SCAN's prefactor, in which any other mode within 15 cm⁻¹ of zero counts as 15. The modes are the whole cell's, at the lower cutoff. Structures and charges are r²SCAN's. In, Ga and Zn count as bonded to O within 2.65, 2.35 and 2.5 Å, and to H within 2.45, 2.2 and 2.25. A bond to O is broken or made if it passes that by 0.15 Å on both sides. Coordinates are in Å from the O, the vacant site, the H or the middle of two H.", "film's_making": "The film is modelled by 8 cubic, periodic and stoichiometric cells of 168 atoms, with no surface and no hydrogen of their own. A learned potential cooled each from a melt, at 10 K/ps from 1,900 to 700 K, at no pressure. r²SCAN relaxed the cells to zero pressure, though a cube keeps a shear stress of about 1 GPa, and aged them: it put a vacancy (neutral, and +2) or a proton at each O, or a hydride beside each metal atom, relaxed, undid that and relaxed again, and kept any form that was over 0.04 eV lower with no O–O or metal–metal bond. A wider search can still find lower ones. A sputtered or ALD film isn't made so, and its structure may differ.", "known_errors": "At 34 sites r²SCAN's search was repeated with twice the effort and another seed. Of their 50 lowest barriers, 37 stayed within 0.05 eV. The rest moved by a median of 24%, and three several-fold, mostly as the defect began in another form. At the full cutoff and with opposite finite differences, 12 hops' r²SCAN prefactors moved by 0.08 of a decade (root mean square; 20%), but the harmonic approximation itself wasn't tested. Converged again in cells eight times as large, in r²SCAN at the lower cutoff, 61 barriers moved by 0.10 eV (root mean square; 12% of their mean), and most where the defect rearranges the film widely. Nine more had saddles whose filled level lay over r²SCAN's conduction edge or within 0.3 eV of it, and at least four of those ionised. Even with their electrons kept at the defect, the nine fell by 25% on average (17% in HSE06 at those structures), and two by over 75%. At the same structures, 31 r²SCAN barriers differed in VASP by 0.05 eV (root mean square; 6%). Against the RPA at the same structures, 36 barriers of defects with H were on average 12% lower in r²SCAN, and 7 to 8% in HSE06 and DD-PBE0, while HISS's scattered by 12%. For 24 of bare vacancies, the root mean square difference was 5% in HSE06 and DD-PBE0, 10% in r²SCAN and 14% in HISS.", "lab_check": "We found no measured barrier or rate that is known to be this defect's, so these values are unchecked. Models of films' anneals and transistors' drift that were built on like calculations have missed their tests against measurements.", "cell": {"atoms": "In24 Ga24 Zn24 O96", "side_Å": 12.96, "film's_density_g/cm³": 5.84}, "site": "cell 4, site 136 (In3Ga), an O that was chosen at random, apart from its cell's others", "charges": [{"charge": "+1", "start": {"vacant_O_site_in_the_perfect_film": {"its_metals_(and_how_many_O_each_has)": "Ga at 2.02 Å (6 O), In at 2.11 Å (4 O), In at 2.16 Å (5 O), In at 2.29 Å (6 O)", "Bader_charge_e": -1.3, "electron's_potential_energy_over_the_mean_at_O_eV": 0.02}, "hydrogen_is": "H on metal", "hydrogen": [{"nearest_O_Å": 2.528, "its_metals": "In at 1.91 Å (4 O), In at 1.95 Å (5 O)", "Bader_charge_e": -0.47}]}, "search": "36 relaxations at neighbouring places, 18 NEBs and 32 saddles", "ionising": "It can give electrons to the conduction band, as it becomes a hydroxyl. In r²SCAN the lowest such way found has its top 1.06 eV over the start. That is only an upper bound, and has no rate, since the band lies well over its true edge at this k-point. That way is lower than any hop that was found at this charge, so in r²SCAN it would probably ionise first.", "hops": [{"hop": "from H on metal to a hydroxyl", "saddles_on_the_way": 1, "H_moves_Å": [2.78], "film's_change": {"furthest_move": "Ga by 1.36 Å", "move_over_0.5_Å": "1 Ga, 2 Zn and 3 O", "bonds_broken": "2 Ga–O and 3 Zn–O", "bonds_made": "1 Ga–O and 4 Zn–O"}, "saddle": {"its_unstable_mode_moves_most": "H", "hydrogen": [{"nearest_O_Å": 1.369, "next_O_Å": 2.64, "between_those_O_Å": 3.1, "nearest_O's_metals": "Ga at 1.86 Å (4 O), Ga at 1.92 Å (4 O), Zn at 2.03 Å (5 O)", "its_metals": "In at 1.85 Å (3 O)", "Bader_charge_e": 0.02}], "atoms_within_3.5_Å_of_the_moving_H_xyz": "H 0.00 0.00 0.00; O -0.04 1.37 0.10; In 0.72 -1.54 -0.73; Ga 1.38 1.24 1.28; Ga -1.88 1.33 0.63; O -2.52 -0.40 0.65; O 1.59 -0.36 -2.28; O -1.30 1.27 -2.33; O -1.28 1.20 2.42; Zn 0.11 2.56 -1.54; In -1.55 -0.97 2.44; O 2.97 0.99 0.31; O 2.40 -2.01 0.50; O 1.63 0.28 2.84; Zn 0.04 0.17 -3.30; O -0.40 -3.16 -1.35", "imaginary_wavenumber_cm⁻¹": 1083}, "end": {"hydrogen_is": "a hydroxyl", "hydrogen": [{"nearest_O_Å": 0.997, "next_O_Å": 1.61, "between_those_O_Å": 2.59, "nearest_O's_metals": "Ga at 1.86 Å (4 O), Zn at 2.06 Å (5 O), In at 2.43 Å (4 O)", "Bader_charge_e": 0.62}], "trapped_electrons": {"of_the_highest_filled_level": "In with 5 O has 23% (and gains 0.69 e), In with 4 O has 15% (and gains 0.40 e)", "closest_of_those_metals": "In–In at 3.02 Å, against 3.95 in the perfect film"}}, "end_over_the_start_eV": {"r²SCAN": -0.37, "HSE06": -0.47, "DD-PBE0": -0.46, "HISS": -0.44, "HSE06, relaxed": -0.46}, "barrier_eV": {"r²SCAN": 1.39, "HSE06": 1.43, "DD-PBE0": 1.47, "HISS": 1.61, "HSE06, relaxed": 1.43}, "barrier's_range_across_methods": {"eV": 0.21, "percent_of_their_mean": 14}, "zero-point_change_eV": -0.06, "rates": {"100 °C": {"prefactor_THz": 280.0, "log10_of_the_rate_per_second": {"r²SCAN": -4.4, "HSE06": -4.9, "DD-PBE0": -5.4, "HISS": -7.2, "HSE06, relaxed": -4.9}, "range_in_decades": 2.8, "H's_rate_over_D's": 2.8}, "250 °C": {"prefactor_THz": 130.0, "log10_of_the_rate_per_second": {"r²SCAN": 0.7, "HSE06": 0.3, "DD-PBE0": 0.0, "HISS": -1.3, "HSE06, relaxed": 0.4}, "range_in_decades": 2.0, "H's_rate_over_D's": 1.9}, "400 °C": {"prefactor_THz": 99.0, "log10_of_the_rate_per_second": {"r²SCAN": 3.6, "HSE06": 3.3, "DD-PBE0": 3.0, "HISS": 2.0, "HSE06, relaxed": 3.3}, "range_in_decades": 1.6, "H's_rate_over_D's": 1.7}}}, {"hop": "from H on metal to a hydroxyl", "saddles_on_the_way": 1, "H_moves_Å": [2.21], "film's_change": {"furthest_move": "O by 0.68 Å", "move_over_0.5_Å": "1 O", "bonds_broken": "1 In–O"}, "saddle": {"its_unstable_mode_moves_most": "H", "hydrogen": [{"nearest_O_Å": 1.39, "next_O_Å": 2.58, "between_those_O_Å": 3.0, "nearest_O's_metals": "Ga at 2.03 Å (6 O), In at 2.13 Å (4 O), In at 2.13 Å (6 O)", "its_metals": "In at 1.91 Å (4 O), In at 2.23 Å (4 O)", "Bader_charge_e": -0.06}], "atoms_within_3.5_Å_of_the_moving_H_xyz": "H 0.00 0.00 0.00; O 0.75 -0.28 -1.13; In -0.12 -0.01 1.90; In -1.04 0.58 -1.88; O 0.97 -1.98 1.33; Ga 1.39 -2.12 -0.57; In 2.41 0.92 -0.54; Ga -0.34 2.89 0.40; O -0.08 2.16 2.07; O -0.38 -2.86 -0.86; O 1.24 2.71 -0.63; O -1.59 2.56 -0.95; O -2.31 -0.96 -2.10; O 2.80 0.65 1.59; O 3.14 -1.12 -0.36; O -2.01 -0.11 2.79", "imaginary_wavenumber_cm⁻¹": 1169}, "end": {"hydrogen_is": "a hydroxyl", "hydrogen": [{"nearest_O_Å": 0.983, "next_O_Å": 2.34, "between_those_O_Å": 2.97, "nearest_O's_metals": "In at 2.19 Å (6 O), In at 2.21 Å (4 O), Ga at 2.27 Å (6 O)", "Bader_charge_e": 0.47}], "trapped_electrons": {"of_the_highest_filled_level": "In with 4 O has 12% (and gains 0.52 e), In with 4 O has 5% (and gains 0.18 e)", "closest_of_those_metals": "In–In at 4.00 Å, against 3.80 in the perfect film"}}, "end_over_the_start_eV": {"r²SCAN": 0.9, "HSE06": 0.92, "DD-PBE0": 1.01, "HISS": 1.26, "HSE06, relaxed": 0.84}, "barrier_eV": {"r²SCAN": 1.42, "HSE06": 1.45, "DD-PBE0": 1.5, "HISS": 1.68, "HSE06, relaxed": 1.45}, "barrier's_range_across_methods": {"eV": 0.27, "percent_of_their_mean": 18}, "zero-point_change_eV": -0.07, "rates": {"100 °C": {"prefactor_THz": 560.0, "log10_of_the_rate_per_second": {"r²SCAN": -4.4, "HSE06": -4.9, "DD-PBE0": -5.5, "HISS": -8.0, "HSE06, relaxed": -4.8}, "range_in_decades": 3.6, "H's_rate_over_D's": 3.2}, "250 °C": {"prefactor_THz": 230.0, "log10_of_the_rate_per_second": {"r²SCAN": 0.7, "HSE06": 0.3, "DD-PBE0": -0.1, "HISS": -1.9, "HSE06, relaxed": 0.4}, "range_in_decades": 2.6, "H's_rate_over_D's": 2.0}, "400 °C": {"prefactor_THz": 160.0, "log10_of_the_rate_per_second": {"r²SCAN": 3.6, "HSE06": 3.3, "DD-PBE0": 3.0, "HISS": 1.6, "HSE06, relaxed": 3.4}, "range_in_decades": 2.0, "H's_rate_over_D's": 1.7}}, "notes": ["At the end, in r²SCAN, the highest filled level lies over the conduction edge or within 0.3 eV of it, so in a larger cell the band may take its electrons."]}, {"hop": "from H on metal to a hydroxyl", "saddles_on_the_way": 2, "H_moves_Å": [3.17], "film's_change": {"furthest_move": "Ga by 0.70 Å", "move_over_0.5_Å": "1 Ga and 1 In", "bonds_broken": "1 In–O, 1 Ga–O and 1 Zn–O", "bonds_made": "2 Ga–O"}, "saddle": {"its_unstable_mode_moves_most": "H", "hydrogen": [{"nearest_O_Å": 1.326, "next_O_Å": 2.62, "between_those_O_Å": 3.2, "nearest_O's_metals": "Ga at 1.90 Å (4 O), Ga at 1.91 Å (5 O), Zn at 1.99 Å (4 O)", "its_metals": "In at 1.87 Å (3 O), Ga at 2.14 Å (5 O)", "Bader_charge_e": 0.02}], "atoms_within_3.5_Å_of_the_moving_H_xyz": "H 0.00 0.00 0.00; O -0.13 1.32 0.02; In 0.59 -1.66 -0.62; Ga 1.01 1.09 1.54; Ga -1.99 0.99 -0.12; O 1.37 -0.43 -2.19; O -2.66 -0.52 0.62; O -0.87 0.97 2.51; O -1.75 0.96 -2.04; O 2.69 0.86 0.43; Zn 0.13 2.72 -1.36; In -1.65 -1.00 2.42; Zn -0.22 0.10 -3.14; O 2.25 -2.13 0.60; O 1.74 0.17 3.01", "imaginary_wavenumber_cm⁻¹": 1133}, "end": {"hydrogen_is": "a hydroxyl", "hydrogen": [{"nearest_O_Å": 1.005, "next_O_Å": 1.57, "between_those_O_Å": 2.57, "nearest_O's_metals": "Zn at 2.01 Å (4 O), In at 2.26 Å (6 O), In at 2.47 Å (3 O)", "Bader_charge_e": 0.6}], "trapped_electrons": {"of_the_highest_filled_level": "In with 3 O has 27% (and gains 0.86 e), In with 5 O has 7% (and gains 0.20 e)", "closest_of_those_metals": "In–In at 3.14 Å, against 3.95 in the perfect film"}}, "end_over_the_start_eV": {"r²SCAN": 0.09, "HSE06": 0.03, "DD-PBE0": 0.07, "HISS": 0.29, "HSE06, relaxed": 0.03}, "barrier_eV": {"r²SCAN": 1.5, "HSE06": 1.56, "DD-PBE0": 1.61, "HISS": 1.84, "HSE06, relaxed": 1.56}, "barrier's_range_across_methods": {"eV": 0.34, "percent_of_their_mean": 21}, "zero-point_change_eV": -0.06, "rates": {"100 °C": {"prefactor_THz": 100.0, "log10_of_the_rate_per_second": {"r²SCAN": -6.2, "HSE06": -7.1, "DD-PBE0": -7.8, "HISS": -10.9, "HSE06, relaxed": -7.0}, "range_in_decades": 4.6, "H's_rate_over_D's": 2.9}, "250 °C": {"prefactor_THz": 43.0, "log10_of_the_rate_per_second": {"r²SCAN": -0.8, "HSE06": -1.4, "DD-PBE0": -1.9, "HISS": -4.1, "HSE06, relaxed": -1.4}, "range_in_decades": 3.3, "H's_rate_over_D's": 1.9}, "400 °C": {"prefactor_THz": 31.0, "log10_of_the_rate_per_second": {"r²SCAN": 2.3, "HSE06": 1.8, "DD-PBE0": 1.4, "HISS": -0.3, "HSE06, relaxed": 1.8}, "range_in_decades": 2.6, "H's_rate_over_D's": 1.7}}}]}], "note_on_the_runs": "A run of rough relaxations has up to four, with the time of all and the steps of the longest.", "run_times": ["rough r²SCAN relaxations of a search, in our DFT code, 9 runs (168 atoms): 276 to 487 s each on 8 vCPUs (AMD EPYC).", "rough r²SCAN bands, with their saddles and descents, in our DFT code, 18 runs (168 atoms): 350 to 1,866 s each on 8 vCPUs (AMD EPYC).", "r²SCAN saddle search and single point, in our DFT code, 4 runs (168 atoms): 283 to 391 s each on 8 vCPUs (AMD EPYC, Intel Xeon).", "single points in HSE06, DD-PBE0, HISS, with the search for lower states, in our DFT code, 5 runs (168 atoms): 46 to 237 s each on one H200.", "HSE06 saddle search and single point, in our DFT code, 3 runs (168 atoms): 27 to 40 s each on one H200.", "r²SCAN relaxation and single point, in our DFT code, 3 runs (168 atoms): 253 to 295 s each on 8 vCPUs (AMD EPYC).", "single points in HSE06, DD-PBE0, HISS, with the search for lower states, in our DFT code (168 atoms): 44 s on one H100.", "HSE06 relaxation and single point, in our DFT code, 2 runs (168 atoms): 23 s each on one H200.", "the whole cell's rough r²SCAN force constants, by finite differences, in our DFT code, 3 runs (168 atoms): 172 to 191 s each on one H200.", "the whole cell's rough r²SCAN force constants, by finite differences, in our DFT code (168 atoms): 215 s on one H100.", "HSE06 relaxation and single point, in our DFT code (168 atoms): 35 s on one H100."]}